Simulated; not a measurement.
{"formula": "Hf3NiAl2C", "space_group": "Fd-3m", "property": "Bader charges", "method": {"name": "r²SCAN, with Bader's analysis of the density", "program": "our DFT code", "known_error": "In our tests on over 100 crystals, our DFT code's and VASP's mean charges of an element differed by 0.01 e in the median, and by about 0.3 e at most, in perchlorates, where our DFT code's match a calculation with all the electrons."}, "notes": ["A Bader charge is not an oxidation state: in a salt it's usually smaller, and in an alloy it also counts how the atoms share the space.", "Our own script averages the atoms' charges, and gives any maximum of the density on a bond between two like atoms of a non-metal or metalloid to those atoms.", "Electrons between the atoms, as in an electride, count as an atom's unless the density has a maximum there.", "The values leave out spin–orbit coupling."], "structure": {"origin_choice": 2, "cell": {"a": 11.967}, "sites": [["Hf", "48f", 0.4316, 0.125, 0.125], ["Ni", "16c", 0, 0, 0], ["Al", "32e", 0.2043, 0.2043, 0.2043], ["C", "16d", 0.5, 0.5, 0.5]], "relaxed_in": "r²SCAN", "starting_structure": "a guess, made by putting other elements into another crystal's structure, and relaxing or resizing it with learned potentials"}, "values": {"mean_charges_e": {"Hf": 1.45, "Ni": -2.64, "Al": 0.31, "C": -2.33}, "mean_basin_volumes_Å3": {"Hf": 14.5, "Ni": 23.0, "Al": 13.3, "C": 14.1}}, "ground_state": {"method": "r²SCAN", "program": "our DFT code", "energy_above_hull_meV_per_atom": 0, "magnetic_order": "none"}, "run_times": {"this_property": ["Our DFT code, r²SCAN single point with Bader charges (28 atoms, 6×6×6 k-mesh): 43 s on 16 vCPUs (Intel Xeon)."]}}